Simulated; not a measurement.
{"material": "P-6m2 WC(10-10) on Ia-3 In₂O₃(110)", "family": "metals on semiconductors and insulators", "design": {"substrate": "In2O3", "film": "WC", "fit": 1}, "method": "One abrupt interface between two stoichiometric slabs in vacuum, at 0 K, with the film strained to the substrate. Indices are on the axes of each space group's standard setting. Each crystal was relaxed beforehand in r²SCAN+rVV10 in VASP. The learned potential PET-MAD ranked its faces and endings, and with D3 chose the arrangement, and but for magnetic metals and some other magnets set the film's thinning and inner displacements and each slab's far face, which DFT holds as they are. r²SCAN+rVV10 in our DFT code (PAW, 480 eV, dipole correction) relaxed up to 6 Å on each side of the interface, and the same atoms of each slab alone, for up to three pairs of endings. The values are those of the pair with the highest work of separation less the cost of its two cuts, which is the potential's less what the bare slabs gain in DFT. Band edges are those of the unstrained bulk crystals in HSE06, plus any spin–orbit shift from r²SCAN in VASP, lined up by the atoms' potentials in each slab's middle, and followed to the interface along any field there.", "check_against_measurements": {"summary": "The barriers were compared with published measurements on 249 pairs, whatever face was measured and with a pair's two barriers related by its measured gap, and were 0.45 eV off for electrons and 0.53 for holes (root mean square), with the largest misses on wide gaps. Their differences between two substrates under one metal beat predicting none, though for electrons only narrowly without the gaps of over 5 eV, but those between two metals on one substrate didn't: they were 0.44 eV off against 0.38, though 70% of those measured at 0.2 eV or more had the right sign. The works were compared with those of 62 pairs, mostly from liquid drops on ceramics or glass and then raised by 28% (the median by which the solid metals' calculated surface energies exceed their liquids' measured surface tensions), and were 0.76 J/m² too high on average, most of all on nitrides, SiC and diamond, and their differences were worse than predicting none (1.04 against 0.54 J/m²). The dipole is unchecked. Where two metals' barriers were calculated to differ by 0.65 eV or more, the measured difference was typically a third of that, so a ranking of metals is the calculation's, and may not hold in real contacts. The 25 electron barriers that were calculated at 0.6 eV or less, with 1.5 eV or more for holes, were 0.5 eV too low on average. About a fifth of the library was added after this comparison: most of its magnets, ordered alloys and semimetals, every crystal of over 24 atoms, and those with Pr, Nd or a noble gas. Eleven electron barriers with those metals, seven of them Cr's, were then 0.77 eV off, or 0.43 without Cr on BN, which was 2.2 eV too low. Three more were stopped unfinished.", "properties": {"electron barrier": {"bar": "missed, with an error in a change of substrate of 0.63 eV, against a bar of 0.40 and 1.31 for predicting no change", "least_change_taken_as_resolved": "0.65 eV"}, "hole barrier": {"bar": "missed, with an error in a change of substrate of 0.80 eV, against a bar of 0.40 and 1.71 for predicting no change", "least_change_taken_as_resolved": "0.8 eV"}}, "failed": {"a barrier's change between two metals on one substrate": "an error of 0.44 eV, against a bar of 0.40 and 0.38 for predicting no change", "work of separation": "an error in a change of 1.04 J/m², against a bar of 0.45 and 0.54 for predicting no change"}}, "known_limit": "Against measurements of liquid metals on crystals with a gap, this method's works of separation did worse than predicting no change. They are those of ideal, clean faces, and can be many times the measured ones, above all on diamond, SiC and nitrides.", "warnings": ["Only those faces of In₂O₃ that have small cells were tried, so it may have one of lower energy.", "Nothing tests whether the two crystals would react, or whether this interface could be grown. Other faces, endings or oxygen contents can give very different values."], "caution": "Some of these results are doubtful; see the notes after them.", "substrate": {"formula": "In2O3", "space_group": "Ia-3", "lattice_lengths_A": [10.15, 10.15, 10.15], "face": "(110)", "cells_in_the_ending": 1, "outer_planes_before_relaxing": "InO₃, In₃O₂ at 0.4 Å, O at 0.6 Å, In₃O₃ at 2.0 Å", "hse06_gap_eV": 2.6, "r2scan_rvv10_gap_without_spin_orbit_coupling_eV": 1.61, "spin_orbit_coupling_included": true, "bare_ionisation_energy_eV": 7.14, "bare_electron_affinity_eV": 4.54}, "film": {"formula": "WC", "space_group": "P-6m2", "lattice_lengths_A": [2.905, 2.905, 2.833], "face": "(10-10)", "cells_in_the_ending": 1, "outer_planes_before_relaxing": "C, W at 0.8 Å, C at 2.5 Å", "note": "The lattice lengths are the unstrained crystal's, and the bare levels the strained film's.", "bare_work_function_eV": 5.52}, "fit": "9 cells of WC(10-10) on 1 of In₂O₃(110), with [1-210] along [1-1-1], in 72.9 Å² and 210 atoms; the film is strained by +0.9% and −2.5% in the plane and +0.5% along its normal", "values": {"electron_barrier_eV": -0.3, "hole_barrier_eV": 2.91, "work_of_separation_J_per_m2": 1.82, "shortest_distance_across_A": 1.38, "interface_dipole_eV": 1.29}, "standard_errors": {"electron_barrier_eV": 0.3, "hole_barrier_eV": 0.3, "interface_dipole_eV": 0.3}, "definitions": {"electron_barrier_eV": "The substrate's conduction edge less the Fermi level.", "hole_barrier_eV": "The Fermi level less the substrate's valence edge.", "work_of_separation_J_per_m2": "The energy to part the interface into two relaxed slabs, with the film still strained.", "shortest_distance_across_A": "The shortest distance between an atom of the substrate and one of the film.", "interface_dipole_eV": "How far joining raises the film's levels against the substrate's, from where a common vacuum level puts them.", "standard_errors": "Rough allowances for tied endings, a field in a slab, charge in r²SCAN's bands or a semimetal's gap on the k-mesh. They aren't statistical, and leave out the method's own error."}, "search": ["the learned potential PET-MAD, with D3's dispersion, relaxed 32 placings of 2 pairs of endings, and has a work of separation of 1.54 J/m² for this one", "In₂O₃ ends, before relaxing and in one cell of its face, in InO₃, In₃O₂ at 0.4 Å, O at 0.6 Å, In₃O₃ at 2.0 Å", "WC ends, before relaxing and in one cell of its face, in C, W at 0.8 Å, C at 2.5 Å"], "other_endings": ["in the same DFT with In₂O₃ ending in In₃O₃, InO₃ at 0.4 Å, InO₃ at 1.8 Å, In₃O₂ at 2.1 Å, which ranks 0.23 J/m² behind: electron barrier −0.04 eV, hole barrier 2.65 eV, dipole +1.06 eV and work of separation 1.59 J/m² (its joined cell's furthest atom, of O, moved 0.64 Å; less sure, for charge in r²SCAN's own bands and a negative barrier)"], "bonding": "shortest distance across 1.38 Å (C–O, the film's atom first); contacts within 1.17 times their covalent radii and 0.7 Å of both atoms' shortest: C–O 4.1 per nm² at 1.38–1.44 Å, C–In 6.9 per nm² at 2.22–2.51 Å, W–In 1.4 per nm² at 2.85 Å", "structure": {"cell_A": [[8.79, 0.0, 0.0], [-2.93, 8.288, 0.0], [0.0, 0.0, 46.08]], "symbols": "In O O O In In O O O In O O In O In In O In O O In O O O In In O O O In O O In O In In O In O O In O O O In In O O O In O O In O In In O In O O In O O O In In O O O In O O In O In In O In O O In O O O In In O O O In O O In O In In O In O O In O O O In In O O O In O O In O In In O In O O W C W C W C W C W C W C W C W C W C W C W C W C W C W C W C W C W C W C W C W C W C W C W C W C W C W C W C W C W C W C W C W C W C W C W C W C W C W C W C W C W C W C W C W C W C", "substrate_atoms": 120, "positions_from_the_learned_potential_A": [[4.8, 3.09, 6.9], [0.32, 7.02, 6.67], [0.9, 1.31, 6.68], [5.42, 1.06, 6.78], [7.55, 1.3, 6.98], [1.69, 5.52, 6.95], [5.0, 7.52, 6.97], [6.85, 3.38, 6.93], [3.66, 4.84, 6.85], [-1.68, 7.5, 7.12], [0.86, 4.15, 8.26], [3.6, 2.32, 8.42], [4.21, 0.16, 8.3], [6.55, 5.87, 8.55], [1.47, 2.08, 8.6], [4.42, 6.23, 8.54], [2.29, 6.6, 8.69], [-1.25, 4.02, 8.85], [-0.66, 1.9, 8.98], [2.13, 0.01, 8.95], [1.68, 5.04, 10.18], [5.02, 7.53, 10.24], [5.0, 0.76, 10.24], [3.89, 4.95, 10.26], [4.2, 2.84, 10.45], [-1.66, 6.98, 10.41], [6.28, 3.26, 10.51], [1.97, 2.92, 10.57], [-0.42, 5.16, 10.56], [7.11, 1.17, 10.67], [-0.69, 8.17, 11.87], [1.97, 6.18, 11.94], [4.2, 6.35, 11.96], [-0.43, 2.22, 12.13], [-1.47, 4.14, 12.2], [4.4, 0.0, 12.2], [6.29, 6.06, 12.26], [1.66, 1.93, 12.44], [3.89, 2.11, 12.46], [6.55, 0.11, 12.52], [-1.27, 7.11, 13.75], [6.29, 3.13, 13.83], [3.89, 5.39, 13.83], [-0.43, 5.05, 13.89], [1.66, 5.46, 13.99], [7.52, 1.31, 13.99], [1.97, 3.35, 14.09], [0.85, 7.53, 14.15], [0.85, 0.76, 14.15], [4.2, 3.25, 14.23], [3.78, 8.29, 15.46], [-2.24, 6.44, 15.53], [7.13, 4.28, 15.54], [3.62, 1.74, 15.72], [4.4, 6.22, 15.79], [1.47, 2.07, 15.79], [-0.69, 2.41, 15.85], [1.66, 8.15, 16.03], [2.24, 5.99, 16.04], [5.01, 4.15, 16.11], [7.52, 0.9, 17.34], [2.08, 3.39, 17.42], [-0.85, 4.9, 17.42], [0.96, 0.79, 17.48], [-1.66, 6.97, 17.58], [4.2, 2.83, 17.58], [0.43, 7.38, 17.68], [4.9, 7.04, 17.74], [5.43, 1.02, 17.74], [1.27, 5.32, 17.82], [5.17, 4.03, 19.05], [7.83, 2.04, 19.11], [1.27, 2.21, 19.13], [2.5, 6.37, 19.31], [4.4, 0.0, 19.37], [-1.47, 4.14, 19.37], [3.36, 1.92, 19.44], [4.59, 6.08, 19.61], [-1.97, 6.25, 19.63], [0.69, 4.26, 19.7], [4.59, 2.97, 20.93], [0.43, 7.27, 21.0], [0.96, 1.24, 21.01], [5.43, 0.9, 21.07], [7.52, 1.31, 21.17], [1.66, 5.46, 21.17], [4.9, 7.49, 21.27], [6.71, 3.39, 21.33], [3.78, 4.9, 21.33], [-1.66, 7.39, 21.41], [0.83, 4.14, 22.67], [3.63, 2.27, 22.7], [4.19, 0.14, 22.71], [6.54, 5.89, 22.95], [1.46, 2.05, 22.94], [4.4, 6.22, 22.95], [2.26, 6.58, 23.01], [-1.3, 3.99, 23.2], [8.08, 1.8, 23.22], [-0.86, 8.28, 23.25], [1.64, 5.03, 24.46], [5.0, 7.42, 24.83], [4.95, 0.81, 24.74], [3.91, 4.93, 24.6], [4.21, 2.87, 24.71], [-1.65, 6.99, 24.76], [6.27, 3.23, 24.85], [2.05, 2.89, 24.89], [-0.49, 5.15, 24.97], [7.1, 1.1, 24.99], [2.21, 0.01, 26.03], [2.02, 6.27, 26.04], [4.1, 6.16, 26.37], [-0.43, 2.11, 26.24], [-1.37, 3.96, 26.51], [1.29, 8.1, 26.51], [6.42, 5.91, 27.06], [1.55, 1.89, 26.67], [3.77, 3.22, 27.1], [6.46, 0.27, 27.11], [2.31, 4.63, 39.41], [0.84, 3.25, 38.67], [0.84, 4.63, 36.96], [2.31, 3.25, 36.1], [2.31, 4.63, 34.42], [0.84, 3.25, 33.57], [0.84, 4.63, 31.88], [2.32, 3.25, 31.04], [2.29, 4.65, 29.34], [0.86, 3.25, 28.67], [-0.62, 4.63, 39.41], [6.7, 3.25, 38.67], [6.7, 4.63, 36.96], [-0.62, 3.25, 36.1], [-0.62, 4.63, 34.42], [6.7, 3.25, 33.57], [6.7, 4.63, 31.88], [-0.63, 3.25, 31.04], [-0.6, 4.63, 29.33], [6.69, 3.27, 28.62], [5.24, 4.63, 39.41], [3.77, 3.25, 38.67], [3.77, 4.63, 36.96], [5.24, 3.25, 36.1], [5.24, 4.63, 34.42], [3.77, 3.25, 33.57], [3.78, 4.63, 31.88], [5.23, 3.25, 31.03], [5.23, 4.63, 29.37], [3.77, 3.24, 28.45], [2.31, 1.87, 39.41], [0.84, 0.49, 38.67], [0.84, 1.87, 36.96], [2.31, 0.49, 36.1], [2.31, 1.87, 34.42], [0.84, 0.49, 33.57], [0.84, 1.87, 31.88], [2.31, 0.48, 31.06], [2.29, 1.86, 29.39], [0.84, 0.48, 28.72], [-0.62, 1.87, 39.41], [6.7, 0.49, 38.67], [6.7, 1.87, 36.96], [8.17, 0.49, 36.1], [-0.62, 1.87, 34.42], [6.7, 0.49, 33.57], [6.7, 1.87, 31.87], [8.16, 0.49, 31.03], [-0.62, 1.87, 29.34], [6.67, 0.46, 28.46], [5.24, 1.87, 39.41], [3.77, 0.49, 38.67], [3.77, 1.87, 36.96], [5.24, 0.49, 36.1], [5.24, 1.87, 34.42], [3.77, 0.49, 33.57], [3.78, 1.87, 31.89], [5.25, 0.49, 31.04], [5.24, 1.88, 29.35], [3.79, 0.49, 28.65], [-0.62, 7.4, 39.41], [-2.09, 6.01, 38.67], [-2.09, 7.4, 36.96], [-0.62, 6.01, 36.1], [-0.62, 7.4, 34.42], [-2.09, 6.01, 33.57], [-2.09, 7.4, 31.88], [-0.63, 6.01, 31.03], [-0.62, 7.39, 29.34], [6.66, 6.0, 28.45], [5.24, 7.4, 39.41], [3.77, 6.01, 38.67], [3.77, 7.4, 36.96], [5.24, 6.01, 36.1], [5.24, 7.4, 34.42], [3.77, 6.01, 33.57], [3.78, 7.4, 31.89], [5.24, 6.01, 31.04], [5.24, 7.41, 29.35], [3.79, 6.01, 28.61], [2.31, 7.4, 39.41], [0.84, 6.01, 38.67], [0.84, 7.4, 36.96], [2.31, 6.01, 36.1], [2.31, 7.4, 34.42], [0.84, 6.01, 33.57], [0.84, 7.39, 31.89], [2.31, 6.01, 31.06], [2.3, 7.37, 29.39], [0.85, 6.02, 28.74]], "relaxed_positions_A": [[4.8, 3.09, 6.9], [0.32, 7.02, 6.67], [0.9, 1.31, 6.68], [5.42, 1.06, 6.78], [7.55, 1.3, 6.98], [1.69, 5.52, 6.95], [5.0, 7.52, 6.97], [6.85, 3.38, 6.93], [3.66, 4.84, 6.85], [-1.68, 7.5, 7.12], [0.86, 4.15, 8.26], [3.6, 2.32, 8.42], [4.21, 0.16, 8.3], [6.55, 5.87, 8.55], [1.47, 2.08, 8.6], [4.42, 6.23, 8.54], [2.29, 6.6, 8.69], [-1.25, 4.02, 8.85], [-0.66, 1.9, 8.98], [2.13, 0.01, 8.95], [1.68, 5.04, 10.18], [5.02, 7.53, 10.24], [5.0, 0.76, 10.24], [3.89, 4.95, 10.26], [4.2, 2.84, 10.45], [-1.66, 6.98, 10.41], [6.28, 3.26, 10.51], [1.97, 2.92, 10.57], [-0.42, 5.16, 10.56], [7.11, 1.17, 10.67], [-0.69, 8.17, 11.87], [1.97, 6.18, 11.94], [4.2, 6.35, 11.96], [-0.43, 2.22, 12.13], [-1.47, 4.14, 12.2], [4.4, 0.0, 12.2], [6.29, 6.06, 12.26], [1.66, 1.93, 12.44], [3.89, 2.11, 12.46], [6.55, 0.11, 12.52], [-1.27, 7.11, 13.75], [6.29, 3.13, 13.83], [3.89, 5.39, 13.83], [-0.43, 5.05, 13.89], [1.66, 5.46, 13.99], [7.52, 1.31, 13.99], [1.97, 3.35, 14.09], [0.85, 7.53, 14.15], [0.85, 0.76, 14.15], [4.2, 3.25, 14.23], [3.78, 8.29, 15.46], [-2.24, 6.44, 15.53], [7.13, 4.28, 15.54], [3.62, 1.74, 15.72], [4.4, 6.22, 15.79], [1.47, 2.07, 15.79], [-0.69, 2.41, 15.85], [1.66, 8.15, 16.03], [2.24, 5.99, 16.04], [5.01, 4.15, 16.11], [7.52, 0.9, 17.34], [2.08, 3.39, 17.42], [-0.85, 4.9, 17.42], [0.96, 0.79, 17.48], [-1.66, 6.97, 17.58], [4.2, 2.83, 17.58], [0.43, 7.38, 17.68], [4.9, 7.04, 17.74], [5.43, 1.02, 17.74], [1.27, 5.32, 17.82], [5.17, 4.03, 19.05], [7.83, 2.04, 19.11], [1.27, 2.21, 19.13], [2.5, 6.37, 19.31], [4.4, 0.0, 19.37], [-1.47, 4.14, 19.37], [3.36, 1.92, 19.44], [4.59, 6.08, 19.61], [-1.97, 6.25, 19.63], [0.69, 4.26, 19.7], [4.59, 2.97, 20.93], [0.43, 7.27, 21.0], [0.96, 1.24, 21.01], [5.43, 0.9, 21.07], [7.52, 1.31, 21.17], [1.66, 5.46, 21.17], [4.9, 7.49, 21.27], [6.71, 3.39, 21.33], [3.78, 4.9, 21.33], [-1.66, 7.39, 21.41], [0.82, 4.15, 22.66], [3.62, 2.28, 22.7], [4.18, 0.15, 22.72], [6.53, 5.9, 22.94], [1.45, 2.05, 22.96], [4.39, 6.22, 22.97], [2.25, 6.59, 22.99], [-1.31, 3.99, 23.2], [8.07, 1.79, 23.22], [-0.87, 8.27, 23.24], [1.62, 5.05, 24.48], [4.99, 7.42, 24.82], [4.93, 0.82, 24.74], [3.89, 4.94, 24.62], [4.16, 2.87, 24.74], [-1.66, 6.99, 24.77], [6.23, 3.24, 24.81], [2.0, 2.91, 24.88], [-0.52, 5.15, 24.97], [7.06, 1.09, 24.97], [2.19, 0.08, 25.99], [2.01, 6.35, 25.99], [4.07, 6.19, 26.39], [-0.51, 2.12, 26.24], [-1.47, 3.95, 26.49], [1.24, 8.14, 26.53], [6.44, 5.91, 27.1], [1.47, 1.93, 26.68], [3.71, 3.13, 27.13], [6.47, 0.22, 27.17], [2.38, 4.63, 39.36], [0.91, 3.25, 38.62], [0.91, 4.63, 36.91], [2.38, 3.25, 36.06], [2.37, 4.63, 34.37], [0.91, 3.25, 33.53], [0.9, 4.63, 31.84], [2.38, 3.26, 31.01], [2.37, 4.63, 29.33], [0.96, 3.24, 28.63], [-0.55, 4.63, 39.36], [6.77, 3.25, 38.62], [6.77, 4.63, 36.91], [-0.55, 3.25, 36.06], [-0.56, 4.63, 34.37], [6.77, 3.25, 33.53], [6.77, 4.63, 31.85], [-0.55, 3.25, 31.0], [-0.52, 4.64, 29.33], [6.75, 3.28, 28.57], [5.31, 4.63, 39.36], [3.84, 3.25, 38.62], [3.84, 4.63, 36.91], [5.31, 3.25, 36.06], [5.3, 4.63, 34.37], [3.84, 3.25, 33.53], [3.84, 4.63, 31.85], [5.3, 3.25, 30.99], [5.31, 4.64, 29.33], [3.84, 3.23, 28.5], [2.38, 1.87, 39.36], [0.91, 0.49, 38.62], [0.91, 1.87, 36.91], [2.38, 0.49, 36.06], [2.37, 1.87, 34.37], [0.91, 0.49, 33.53], [0.91, 1.87, 31.85], [2.38, 0.49, 31.02], [2.37, 1.86, 29.38], [0.9, 0.49, 28.66], [-0.55, 1.87, 39.36], [6.77, 0.49, 38.62], [6.77, 1.87, 36.91], [8.24, 0.49, 36.06], [-0.56, 1.87, 34.37], [6.77, 0.49, 33.53], [6.77, 1.87, 31.84], [8.22, 0.5, 30.99], [-0.55, 1.88, 29.3], [6.74, 0.46, 28.52], [5.31, 1.87, 39.36], [3.84, 0.49, 38.62], [3.84, 1.87, 36.91], [5.31, 0.49, 36.06], [5.3, 1.87, 34.37], [3.84, 0.49, 33.53], [3.84, 1.87, 31.85], [5.31, 0.49, 31.01], [5.31, 1.87, 29.32], [3.86, 0.49, 28.63], [-0.55, 7.4, 39.36], [-2.02, 6.01, 38.62], [-2.02, 7.4, 36.91], [-0.55, 6.01, 36.06], [-0.56, 7.4, 34.37], [-2.02, 6.01, 33.53], [-2.02, 7.4, 31.84], [-0.57, 6.02, 31.01], [-0.55, 7.39, 29.33], [6.73, 6.01, 28.5], [5.31, 7.4, 39.36], [3.84, 6.01, 38.62], [3.84, 7.4, 36.91], [5.31, 6.01, 36.06], [5.3, 7.4, 34.37], [3.84, 6.01, 33.53], [3.84, 7.4, 31.85], [5.31, 6.01, 31.0], [5.32, 7.42, 29.34], [3.86, 6.01, 28.6], [2.38, 7.4, 39.36], [0.91, 6.01, 38.62], [0.91, 7.4, 36.91], [2.38, 6.01, 36.06], [2.37, 7.4, 34.37], [0.91, 6.01, 33.53], [0.91, 7.39, 31.85], [2.38, 6.01, 31.02], [2.37, 7.37, 29.36], [0.89, 6.0, 28.7]], "largest_force_eV_per_A": 0.05}, "notes_on_the_results": {"warnings": ["The Fermi level has reached r²SCAN's own conduction band, whose carriers hold it back, so the barriers are less sure. The edges are read just behind the relaxed atoms.", "A negative barrier's size isn't reliable, since the edges were corrected after the charge had settled, and the k-mesh misses the band's extremum. It means that there is little or no barrier, and that the other is about the gap."]}, "run_times": ["structure search with the learned potential PET-MAD and D3 (210 atoms): 690 s on 16 vCPUs (AMD EPYC).", "r²SCAN+rVV10 potentials and edges of a bulk crystal in our DFT code (40 atoms): 42 s on 16 vCPUs (Intel Xeon).", "HSE06 band edges of a bulk crystal in our DFT code (40 atoms): 15 s on 60 vCPUs (AMD EPYC).", "r²SCAN+rVV10 relaxation of a slab in our DFT code, 5 runs (90 to 210 atoms): 55 to 574 s each on 16 vCPUs (AMD EPYC, Intel Xeon).", "r²SCAN+rVV10 single point of a slab in our DFT code, 2 runs (210 atoms): 229 to 270 s each on 60 vCPUs (AMD EPYC).", "r²SCAN+rVV10 single point of a slab in our DFT code, 3 runs (90 to 120 atoms): 73 to 345 s each on 16 vCPUs (AMD EPYC)."]}